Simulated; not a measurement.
{"formula": "Ag5ScF8", "space_group": "I-4", "property": "elastic stiffness", "method": {"name": "r²SCAN, from the stresses under strains of about 1% with the atoms relaxed, at 0 K", "program": "dft", "known_error": "In our tests of r²SCAN on semiconductors and insulators without moments, the bulk modulus was typically 6% from the measured one (167 crystals), and the shear modulus 4%, mostly too high (57)."}, "notes": ["The constants are the independent ones, in Voigt's notation, with x along a and y in the plane of a and b.", "The first three moduli are a polycrystal's, as Hill's means of Reuss's and Voigt's bounds, and they give the sound speeds and the Debye temperature. The hydrostatic bulk modulus is a single crystal's, in the limit of zero pressure. The minimum conductivity is Cahill's estimate of what vibrations alone would carry in the same solid fully disordered, at high temperature, and isn't the crystal's.", "An elastically stable crystal can still have unstable vibrations.", "The remaining notes are on the crystal's structure and ground state.", "r²SCAN puts Cu's and Ag's filled d levels too high, so such a compound's gap is typically 1 to 2 eV too narrow, and can close."], "caution": "Some of these results are doubtful; see the notes after them.", "values": {"bulk_modulus_GPa": 82.1, "shear_modulus_GPa": 7.5, "young_modulus_GPa": 22.0, "poisson_ratio": 0.46, "elastically_stable": true, "elastic_constants_GPa": {"C11": 92.3, "C12": 72.3, "C13": 74.8, "C33": 118, "C44": 4.3, "C66": 8.1, "C16": -3.5}, "density_g_per_cm3": 6.77, "hydrostatic_bulk_modulus_GPa": 81.2, "bulk_modulus_bounds_GPa": [81.2, 82.9], "shear_modulus_bounds_GPa": [6.4, 8.7], "universal_anisotropy_index": 1.8, "bulk_over_shear_modulus": 10.9, "young_moduli_along_x_y_z_GPa": [27.3, 27.3, 49.9], "linear_compressibilities_along_x_y_z_per_TPa": [5.25, 5.25, 1.83], "longitudinal_sound_speed_km_per_s": 3.69, "transverse_sound_speed_km_per_s": 1.06, "mean_sound_speed_km_per_s": 1.2, "debye_temperature_K": 153, "minimum_lattice_thermal_conductivity_W_per_m_K": 0.59}, "structure": {"cell": {"a": 7.071, "c": 7.222}, "sites": [["Ag", "2a", 0, 0, 0], ["Ag", "8g", 0.094, 0.2521, 0.6671], ["Sc", "2c", 0, 0.5, 0.25], ["F", "8g", 0.0518, 0.329, 0.0016], ["F", "8g", 0.0709, 0.224, 0.3321]], "relaxed_in": "r²SCAN", "starting_structure": "a guess, made by putting other elements into another crystal's structure, and relaxing or resizing it with learned potentials"}, "ground_state": {"method": "r²SCAN", "program": "dft", "energy_above_hull_meV_per_atom": 16, "magnetic_order": "none"}, "notes_on_the_results": {"notes": ["The crystal is so anisotropic that its polycrystal's shear modulus, and what follows from that, is only a rough guide.", "The remaining notes are on the crystal's structure and ground state.", "Learned potentials relaxed some other structures of this formula and put them higher, and DFT didn't calculate them, so one may still be lower."]}, "run_times": {"this_property": ["r²SCAN relaxation in a fixed cell for the elastic constants, 5 runs (14 atoms, 96 k-points): from 10 s (3 steps) to 57 s (6 steps) on 16 vCPUs, summing to 2.1 min."]}}